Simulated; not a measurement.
{"series": "Pairs of Sr on a site of La with a defect on a site of O in hexagonal La2O3, at the charge 0", "what_changes": "the partner", "about": "These values are gathered from the members' own records, and the series may have further members that aren't given here. A pair of members is compared in the methods that have both. The methods disagree on it if two put it in opposite orders, each by more than any stated margin, and it's otherwise too close to tell if one is within that margin. Signs are counted likewise. A percentage is null where the mean size is within the margin. Agreement between methods doesn't show that they're right.", "quantities": [{"quantity": "the relaxation volume, in Å³", "methods_and_checks": ["Plane-wave PAW DFT, from supercells' stresses, with each method on its own lattice. Against measurements, and as a share of their mean size, HSE06 missed the volumes of 12 dopants in Si, Ge, GaAs and diamond by 20% on average, the pressure shifts of 16 levels in Si, Ge, GaAs and InP by 19%, and the traceless dipoles of 6 defects in Si and diamond by 26%, with every clear sign right. Most of those levels' shifts are largely the band's own. No other host was checked, and so no oxide or nitride."], "members": [{"member": "F on a site of O", "HSE06": 3.8, "DD-r²SCAN": 2.6, "r²SCAN": 2.7}, {"member": "a vacancy of O", "HSE06": 5.9, "DD-r²SCAN": 5.1, "r²SCAN": 5.0}], "agreement": {"margin": 0.7, "all methods": {"on_each_member's_sign": {"agree": 2, "disagree": 0}, "on_each_pair's_order": {"agree": 1, "disagree": 0}}, "DD-r²SCAN against HSE06": {"on_each_member's_sign": {"agree": 2, "disagree": 0}, "on_each_pair's_order": {"agree": 1, "disagree": 0}, "mean_difference": -1.0, "mean_absolute_difference_as_percent_of_the_mean_size": 20.6, "mean_absolute_difference_in_changes_between_members_as_percent_of_their_mean_size": 19.0}, "r²SCAN against HSE06": {"on_each_member's_sign": {"agree": 2, "disagree": 0}, "on_each_pair's_order": {"agree": 1, "disagree": 0}, "mean_difference": -1.0, "mean_absolute_difference_as_percent_of_the_mean_size": 20.6, "mean_absolute_difference_in_changes_between_members_as_percent_of_their_mean_size": 9.5}}}]}